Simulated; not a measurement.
{"material": "P2₁3 CoSi(110) on C2/m CuNbO₃(110)", "family": "metals on semiconductors and insulators", "design": {"substrate": "CuNbO3", "film": "CoSi", "fit": 1}, "method": "One abrupt interface between two stoichiometric slabs in vacuum, at 0 K, with the film strained to the substrate. Indices are on the axes of each space group's standard setting. Each crystal was relaxed beforehand in r²SCAN+rVV10 in VASP. The learned potential PET-MAD ranked its faces and endings, and with D3 chose the arrangement, and but for magnetic metals and some other magnets set the film's thinning and inner displacements and each slab's far face, which DFT holds as they are. r²SCAN+rVV10 in our DFT code (PAW, 480 eV, dipole correction) relaxed up to 6 Å on each side of the interface, and the same atoms of each slab alone, for up to three pairs of endings. The values are those of the pair with the highest work of separation less the cost of its two cuts, which is the potential's less what the bare slabs gain in DFT. Band edges are those of the unstrained bulk crystals in HSE06, plus any spin–orbit shift from r²SCAN in VASP, lined up by the atoms' potentials in each slab's middle, and followed to the interface along any field there.", "check_against_measurements": {"summary": "The barriers were compared with published measurements on 249 pairs, whatever face was measured and with a pair's two barriers related by its measured gap, and were 0.45 eV off for electrons and 0.53 for holes (root mean square), with the largest misses on wide gaps. Their differences between two substrates under one metal beat predicting none, though for electrons only narrowly without the gaps of over 5 eV, but those between two metals on one substrate didn't: they were 0.44 eV off against 0.38, though 70% of those measured at 0.2 eV or more had the right sign. The works were compared with those of 62 pairs, mostly from liquid drops on ceramics or glass and then raised by 28% (the median by which the solid metals' calculated surface energies exceed their liquids' measured surface tensions), and were 0.76 J/m² too high on average, most of all on nitrides, SiC and diamond, and their differences were worse than predicting none (1.04 against 0.54 J/m²). The dipole is unchecked. Where two metals' barriers were calculated to differ by 0.65 eV or more, the measured difference was typically a third of that, so a ranking of metals is the calculation's, and may not hold in real contacts. The 25 electron barriers that were calculated at 0.6 eV or less, with 1.5 eV or more for holes, were 0.5 eV too low on average. About a fifth of the library was added after this comparison: most of its magnets, ordered alloys and semimetals, every crystal of over 24 atoms, and those with Pr, Nd or a noble gas. Eleven electron barriers with those metals, seven of them Cr's, were then 0.77 eV off, or 0.43 without Cr on BN, which was 2.2 eV too low. Three more were stopped unfinished.", "properties": {"electron barrier": {"bar": "missed, with an error in a change of substrate of 0.63 eV, against a bar of 0.40 and 1.31 for predicting no change", "least_change_taken_as_resolved": "0.65 eV"}, "hole barrier": {"bar": "missed, with an error in a change of substrate of 0.80 eV, against a bar of 0.40 and 1.71 for predicting no change", "least_change_taken_as_resolved": "0.8 eV"}}, "failed": {"a barrier's change between two metals on one substrate": "an error of 0.44 eV, against a bar of 0.40 and 0.38 for predicting no change", "work of separation": "an error in a change of 1.04 J/m², against a bar of 0.45 and 0.54 for predicting no change"}}, "known_limit": "Against measurements of liquid metals on crystals with a gap, this method's works of separation did worse than predicting no change. They are those of ideal, clean faces, and can be many times the measured ones, above all on diamond, SiC and nitrides.", "warnings": ["Nothing tests how far the two crystals would react in time, or whether this interface could be grown. Other faces, endings or oxygen contents can give very different values."], "caution": "Some of these results are doubtful; see the notes after them.", "substrate": {"formula": "CuNbO3", "space_group": "C2/m", "lattice_lengths_A": [9.458, 8.445, 6.685], "face": "(110)", "cells_in_the_ending": 1, "outer_planes_before_relaxing": "O, CuO at 0.5 Å, CuNbO at 0.9 Å, NbO at 1.2 Å", "on_the_relaxed_bare_face": "each element's outermost atom lies at a depth of 0.0 Å for O, 0.4 Å for Cu and 0.8 Å for Nb", "hse06_gap_eV": 2.24, "r2scan_rvv10_gap_without_spin_orbit_coupling_eV": 1.28, "spin_orbit_coupling_included": true, "bare_ionisation_energy_eV": 6.62, "bare_electron_affinity_eV": 4.38}, "film": {"formula": "CoSi", "space_group": "P2_13", "lattice_lengths_A": [4.376, 4.376, 4.376], "face": "(110)", "cells_in_the_ending": 1, "outer_planes_before_relaxing": "Si, CoSi at 0.6 Å, Co₂ at 1.4 Å, CoSi at 2.1 Å", "on_the_relaxed_bare_face": "each element's outermost atom lies at a depth of 0.0 Å for Si and 0.6 Å for Co", "note": "The lattice lengths are the unstrained crystal's, and the bare levels the strained film's.", "bare_work_function_eV": 5.16}, "fit": "3 cells of CoSi(110) on 2 of CuNbO₃(110), with [1-10] along [1-10], in 84.7 Å² and 256 atoms; the film is strained by +3.5% and +0.7% in the plane and −1.2% along its normal", "values": {"electron_barrier_eV": 0.61, "hole_barrier_eV": 1.63, "work_of_separation_J_per_m2": 1.31, "shortest_distance_across_A": 1.68, "interface_dipole_eV": 0.18}, "standard_errors": {}, "definitions": {"electron_barrier_eV": "The substrate's conduction edge less the Fermi level.", "hole_barrier_eV": "The Fermi level less the substrate's valence edge.", "work_of_separation_J_per_m2": "The energy to part the interface into two relaxed slabs, with the film still strained.", "shortest_distance_across_A": "The shortest distance between an atom of the substrate and one of the film.", "interface_dipole_eV": "How far joining raises the film's levels against the substrate's, from where a common vacuum level puts them."}, "search": ["the learned potential PET-MAD, with D3's dispersion, relaxed 32 placings of 2 pairs of endings, and has a work of separation of 1.43 J/m² for this one", "CuNbO₃ ends, before relaxing and in one cell of its face, in O, CuO at 0.5 Å, CuNbO at 0.9 Å, NbO at 1.2 Å", "CoSi ends, before relaxing and in one cell of its face, in Si, CoSi at 0.6 Å, Co₂ at 1.4 Å, CoSi at 2.1 Å", "CoSi is chiral, and the search may have laid it in either hand"], "other_endings": ["in the same DFT with CuNbO₃ ending in O, O at 0.9 Å, CuNbO at 1.4 Å, NbO at 1.7 Å, which ranks 0.20 J/m² behind: electron barrier 0.57 eV, hole barrier 1.67 eV, dipole −0.22 eV and work of separation 1.07 J/m², with a bare ionisation energy of 7.05 eV for CuNbO₃ and Si–O nearest across (its joined cell's furthest atom, of O, moved 0.83 Å)"], "bonding": "shortest distance across 1.68 Å (Si–O, the film's atom first); contacts within 1.17 times their covalent radii and 0.7 Å of both atoms' shortest: Si–O 2.4 per nm² at 1.68–1.69 Å, Co–O 1.2 per nm² at 2.18 Å, Si–Cu 8.3 per nm² at 2.29–2.73 Å, Co–Cu 7.1 per nm² at 2.43–2.62 Å, Si–Nb 2.4 per nm² at 2.73–3.06 Å", "structure": {"cell_A": [[6.34, 0.0, 0.0], [0.356, 13.364, 0.0], [0.0, 0.0, 51.2]], "symbols": "O O Cu Nb O Cu Nb O O O O O O Nb Cu O Nb Cu O O O O Cu Nb O Cu Nb O O O O O O Nb Cu O Nb Cu O O O O Cu Nb O Cu Nb O O O O O O Nb Cu O Nb Cu O O O O Cu Nb O Cu Nb O O O O O O Nb Cu O Nb Cu O O O O Cu Nb O Cu Nb O O O O O O Nb Cu O Nb Cu O O O O Cu Nb O Cu Nb O O O O O O Nb Cu O Nb Cu O O O O Cu Nb O Cu Nb O O O O O O Nb Cu O Nb Cu O O O O Cu Nb O Cu Nb O O O O O O Nb Cu O Nb Cu O O Si Co Si Co Co Co Si Si Si Co Si Co Co Co Si Si Si Co Si Co Co Co Si Si Si Co Si Co Co Co Si Si Si Co Si Co Co Co Si Si Si Co Si Co Co Co Si Si Si Co Si Co Co Co Si Si Si Co Si Co Co Co Si Si Si Co Si Co Co Co Si Si Si Co Si Co Co Co Si Si Si Co Si Co Co Co Si Si Si Co Si Co Co Co Si Si", "substrate_atoms": 160, "positions_from_the_learned_potential_A": [[2.15, 4.81, 6.83], [4.49, 3.45, 7.26], [2.86, 6.42, 7.26], [2.48, 3.26, 7.72], [0.74, 2.47, 7.48], [5.19, 5.12, 7.37], [5.35, 1.79, 8.0], [3.36, 1.39, 7.67], [5.91, 6.75, 7.61], [2.53, 3.65, 9.52], [5.35, 2.05, 9.88], [1.98, 6.18, 10.84], [4.55, 4.63, 11.18], [2.53, 4.52, 11.27], [2.63, 0.95, 11.48], [0.78, 3.62, 11.56], [5.43, 2.86, 11.61], [5.24, 6.21, 11.88], [3.38, 2.52, 12.04], [5.88, 1.11, 12.45], [2.69, 4.68, 13.28], [5.2, 3.28, 13.67], [3.49, 6.26, 13.85], [3.15, 2.92, 14.14], [1.44, 2.17, 14.18], [5.91, 4.86, 14.27], [6.04, 1.32, 14.47], [4.01, 1.16, 14.54], [0.35, 6.34, 14.94], [3.31, 3.71, 15.82], [5.97, 2.22, 16.21], [2.77, 6.28, 17.09], [5.27, 4.78, 17.49], [3.24, 4.61, 17.56], [3.38, 1.07, 17.76], [1.5, 3.76, 17.85], [6.14, 3.01, 17.89], [5.97, 6.36, 18.18], [4.08, 2.65, 18.36], [0.25, 1.26, 18.75], [3.4, 4.83, 19.58], [5.91, 3.43, 19.97], [4.21, 6.41, 20.15], [3.86, 3.07, 20.44], [2.16, 2.32, 20.48], [0.28, 5.01, 20.57], [0.42, 1.47, 20.77], [4.72, 1.31, 20.84], [1.07, 6.48, 21.23], [4.03, 3.86, 22.12], [0.34, 2.37, 22.51], [3.48, 6.43, 23.39], [5.99, 4.93, 23.78], [3.95, 4.76, 23.85], [4.09, 1.22, 24.06], [2.22, 3.91, 24.15], [0.51, 3.16, 24.19], [0.34, 6.51, 24.48], [4.8, 2.8, 24.65], [0.97, 1.41, 25.05], [4.12, 4.98, 25.88], [0.29, 3.56, 26.28], [4.94, 6.55, 26.45], [4.57, 3.2, 26.7], [2.86, 2.49, 26.82], [1.01, 5.14, 26.87], [1.14, 1.55, 27.05], [5.45, 1.44, 27.15], [1.79, 6.63, 27.53], [4.77, 3.99, 28.4], [1.09, 2.31, 28.89], [4.1, 6.4, 30.2], [0.41, 4.86, 30.19], [4.76, 4.73, 30.18], [4.65, 1.37, 30.65], [3.05, 3.73, 30.52], [1.31, 2.99, 30.58], [0.96, 5.72, 31.8], [5.63, 2.84, 31.12], [1.69, 1.44, 31.62], [2.33, 11.49, 6.83], [4.67, 10.13, 7.26], [3.04, 13.1, 7.26], [2.65, 9.94, 7.72], [0.92, 9.15, 7.48], [5.37, 11.8, 7.37], [5.53, 8.47, 8.0], [3.54, 8.07, 7.67], [5.73, 0.06, 7.61], [2.71, 10.34, 9.52], [5.52, 8.73, 9.88], [2.16, 12.86, 10.84], [4.73, 11.31, 11.18], [2.71, 11.2, 11.27], [2.81, 7.63, 11.48], [0.96, 10.3, 11.56], [5.61, 9.54, 11.61], [5.42, 12.89, 11.88], [3.56, 9.2, 12.04], [6.06, 7.79, 12.45], [2.87, 11.36, 13.28], [5.38, 9.96, 13.67], [3.67, 12.94, 13.85], [3.32, 9.6, 14.14], [1.62, 8.86, 14.18], [6.08, 11.54, 14.27], [6.22, 8.0, 14.47], [4.19, 7.84, 14.54], [0.53, 13.02, 14.94], [3.49, 10.39, 15.82], [6.15, 8.9, 16.21], [2.94, 12.96, 17.09], [5.45, 11.46, 17.49], [3.42, 11.29, 17.56], [3.55, 7.76, 17.76], [1.68, 10.44, 17.85], [6.31, 9.69, 17.89], [6.14, 13.04, 18.18], [4.26, 9.34, 18.36], [0.43, 7.94, 18.75], [3.58, 11.51, 19.58], [6.09, 10.11, 19.97], [4.39, 13.09, 20.15], [4.04, 9.75, 20.44], [2.33, 9.01, 20.48], [0.46, 11.69, 20.57], [0.6, 8.15, 20.77], [4.9, 7.99, 20.84], [1.25, 13.17, 21.23], [4.21, 10.54, 22.12], [0.52, 9.05, 22.51], [3.66, 13.11, 23.39], [6.17, 11.61, 23.78], [4.13, 11.44, 23.85], [4.27, 7.91, 24.06], [2.39, 10.59, 24.15], [0.69, 9.84, 24.19], [0.52, 13.19, 24.48], [4.98, 9.49, 24.65], [1.15, 8.09, 25.05], [4.3, 11.66, 25.88], [0.44, 10.25, 26.28], [5.11, 13.24, 26.42], [4.72, 9.89, 26.69], [3.03, 9.16, 26.79], [1.19, 11.84, 26.79], [1.28, 8.27, 27.05], [5.61, 8.15, 27.17], [2.08, 13.26, 27.43], [4.78, 10.73, 28.45], [1.26, 9.31, 28.82], [4.24, 13.33, 29.76], [0.43, 11.85, 29.97], [4.78, 11.65, 30.06], [3.83, 6.98, 32.04], [3.09, 10.85, 30.63], [1.37, 10.17, 30.4], [0.86, 13.27, 31.32], [5.68, 10.18, 31.5], [1.59, 8.66, 31.5], [3.5, 7.08, 44.37], [2.9, 4.89, 43.82], [1.01, 6.15, 43.8], [0.57, 8.35, 43.18], [5.18, 6.16, 43.02], [2.74, 7.09, 42.27], [4.71, 8.44, 42.52], [1.99, 4.8, 41.77], [0.44, 7.02, 41.41], [6.06, 4.87, 40.82], [4.22, 6.2, 40.84], [3.67, 8.37, 40.18], [2.03, 6.14, 39.93], [5.9, 7.09, 39.3], [1.5, 8.42, 39.32], [5.15, 4.8, 38.75], [3.64, 7.02, 38.36], [2.9, 4.86, 37.81], [1.03, 6.19, 37.8], [0.5, 8.4, 37.17], [5.21, 6.14, 36.94], [2.73, 7.11, 36.3], [4.66, 8.45, 36.27], [1.99, 4.79, 35.74], [0.49, 7.03, 35.41], [6.08, 4.86, 34.89], [4.16, 6.22, 34.74], [3.68, 8.38, 34.1], [1.99, 6.16, 33.95], [5.92, 7.07, 33.42], [1.57, 8.31, 33.14], [5.1, 4.95, 32.87], [3.62, 11.53, 44.37], [3.02, 9.34, 43.82], [1.13, 10.61, 43.8], [0.69, 12.8, 43.18], [5.3, 10.62, 43.02], [2.85, 11.55, 42.27], [4.83, 12.89, 42.52], [2.11, 9.25, 41.77], [0.56, 11.48, 41.41], [6.18, 9.32, 40.82], [4.34, 10.65, 40.84], [3.79, 12.83, 40.18], [2.15, 10.59, 39.93], [6.02, 11.55, 39.3], [1.62, 12.88, 39.32], [5.27, 9.25, 38.75], [3.76, 11.48, 38.36], [3.03, 9.32, 37.81], [1.16, 10.67, 37.77], [0.62, 12.83, 37.14], [5.33, 10.59, 36.91], [2.88, 11.57, 36.28], [4.78, 12.88, 36.27], [2.13, 9.24, 35.71], [0.55, 11.45, 35.32], [6.17, 9.32, 34.74], [4.3, 10.65, 34.58], [3.8, 12.83, 34.12], [2.11, 10.55, 33.98], [6.05, 11.61, 33.17], [1.68, 12.72, 33.41], [5.24, 9.04, 32.68], [3.38, 2.63, 44.37], [2.78, 0.43, 43.82], [0.89, 1.7, 43.8], [0.45, 3.89, 43.18], [5.06, 1.71, 43.02], [2.62, 2.64, 42.27], [4.59, 3.98, 42.52], [1.87, 0.35, 41.77], [0.32, 2.57, 41.41], [5.94, 0.41, 40.82], [4.1, 1.74, 40.84], [3.55, 3.92, 40.18], [1.92, 1.68, 39.93], [5.78, 2.64, 39.3], [1.38, 3.97, 39.32], [5.03, 0.34, 38.75], [3.52, 2.57, 38.36], [2.78, 0.42, 37.8], [0.91, 1.73, 37.77], [0.37, 3.89, 37.16], [5.08, 1.67, 36.9], [2.59, 2.59, 36.25], [4.52, 3.95, 36.31], [1.89, 0.38, 35.67], [0.32, 2.54, 35.28], [5.96, 0.37, 34.78], [4.05, 1.78, 34.57], [3.54, 3.98, 34.2], [1.87, 1.68, 33.75], [5.74, 2.73, 33.2], [1.38, 4.01, 33.4], [4.96, 0.34, 32.75]], "relaxed_positions_A": [[2.15, 4.81, 6.83], [4.49, 3.45, 7.26], [2.86, 6.42, 7.26], [2.48, 3.26, 7.72], [0.74, 2.47, 7.48], [5.19, 5.12, 7.37], [5.35, 1.79, 8.0], [3.36, 1.39, 7.67], [5.91, 6.75, 7.61], [2.53, 3.65, 9.52], [5.35, 2.05, 9.88], [1.98, 6.18, 10.84], [4.55, 4.63, 11.18], [2.53, 4.52, 11.27], [2.63, 0.95, 11.48], [0.78, 3.62, 11.56], [5.43, 2.86, 11.61], [5.24, 6.21, 11.88], [3.38, 2.52, 12.04], [5.88, 1.11, 12.45], [2.69, 4.68, 13.28], [5.2, 3.28, 13.67], [3.49, 6.26, 13.85], [3.15, 2.92, 14.14], [1.44, 2.17, 14.18], [5.91, 4.86, 14.27], [6.04, 1.32, 14.47], [4.01, 1.16, 14.54], [0.35, 6.34, 14.94], [3.31, 3.71, 15.82], [5.97, 2.22, 16.21], [2.77, 6.28, 17.09], [5.27, 4.78, 17.49], [3.24, 4.61, 17.56], [3.38, 1.07, 17.76], [1.5, 3.76, 17.85], [6.14, 3.01, 17.89], [5.97, 6.36, 18.18], [4.08, 2.65, 18.36], [0.25, 1.26, 18.75], [3.4, 4.83, 19.58], [5.91, 3.43, 19.97], [4.21, 6.41, 20.15], [3.86, 3.07, 20.44], [2.16, 2.32, 20.48], [0.28, 5.01, 20.57], [0.42, 1.47, 20.77], [4.72, 1.31, 20.84], [1.07, 6.48, 21.23], [4.03, 3.86, 22.12], [0.34, 2.37, 22.51], [3.48, 6.43, 23.39], [5.99, 4.93, 23.78], [3.95, 4.76, 23.85], [4.09, 1.22, 24.06], [2.22, 3.91, 24.15], [0.51, 3.16, 24.19], [0.34, 6.51, 24.48], [4.8, 2.8, 24.65], [0.97, 1.41, 25.05], [4.12, 4.98, 25.88], [0.28, 3.59, 26.24], [4.94, 6.54, 26.44], [4.58, 3.2, 26.73], [2.91, 2.4, 26.68], [1.0, 5.14, 26.9], [1.15, 1.62, 27.07], [5.46, 1.44, 27.13], [1.79, 6.64, 27.49], [4.67, 3.97, 28.41], [1.11, 2.72, 28.64], [4.06, 6.4, 30.27], [0.34, 4.95, 30.17], [4.73, 4.74, 30.22], [4.68, 1.33, 30.71], [3.06, 3.7, 30.63], [1.3, 2.98, 30.5], [0.92, 5.69, 31.84], [5.66, 2.85, 31.09], [1.55, 1.23, 30.9], [2.33, 11.49, 6.83], [4.67, 10.13, 7.26], [3.04, 13.1, 7.26], [2.65, 9.94, 7.72], [0.92, 9.15, 7.48], [5.37, 11.8, 7.37], [5.53, 8.47, 8.0], [3.54, 8.07, 7.67], [5.73, 0.06, 7.61], [2.71, 10.34, 9.52], [5.52, 8.73, 9.88], [2.16, 12.86, 10.84], [4.73, 11.31, 11.18], [2.71, 11.2, 11.27], [2.81, 7.63, 11.48], [0.96, 10.3, 11.56], [5.61, 9.54, 11.61], [5.42, 12.89, 11.88], [3.56, 9.2, 12.04], [6.06, 7.79, 12.45], [2.87, 11.36, 13.28], [5.38, 9.96, 13.67], [3.67, 12.94, 13.85], [3.32, 9.6, 14.14], [1.62, 8.86, 14.18], [6.08, 11.54, 14.27], [6.22, 8.0, 14.47], [4.19, 7.84, 14.54], [0.53, 13.02, 14.94], [3.49, 10.39, 15.82], [6.15, 8.9, 16.21], [2.94, 12.96, 17.09], [5.45, 11.46, 17.49], [3.42, 11.29, 17.56], [3.55, 7.76, 17.76], [1.68, 10.44, 17.85], [6.31, 9.69, 17.89], [6.14, 13.04, 18.18], [4.26, 9.34, 18.36], [0.43, 7.94, 18.75], [3.58, 11.51, 19.58], [6.09, 10.11, 19.97], [4.39, 13.09, 20.15], [4.04, 9.75, 20.44], [2.33, 9.01, 20.48], [0.46, 11.69, 20.57], [0.6, 8.15, 20.77], [4.9, 7.99, 20.84], [1.25, 13.17, 21.23], [4.21, 10.54, 22.12], [0.52, 9.05, 22.51], [3.66, 13.11, 23.39], [6.17, 11.61, 23.78], [4.13, 11.44, 23.85], [4.27, 7.91, 24.06], [2.39, 10.59, 24.15], [0.69, 9.84, 24.19], [0.52, 13.19, 24.48], [4.98, 9.49, 24.65], [1.15, 8.09, 25.05], [4.3, 11.66, 25.88], [0.44, 10.27, 26.29], [5.11, 13.24, 26.43], [4.73, 9.89, 26.71], [3.03, 9.15, 26.74], [1.15, 11.86, 26.88], [1.29, 8.3, 27.07], [5.61, 8.14, 27.14], [1.95, 13.31, 27.56], [4.73, 10.66, 28.46], [1.26, 9.26, 28.84], [4.33, 13.29, 29.72], [0.38, 11.75, 29.93], [4.74, 11.6, 30.09], [3.77, 6.83, 32.17], [3.02, 10.86, 30.67], [1.33, 10.1, 30.46], [0.83, 13.1, 31.35], [5.65, 10.1, 31.52], [1.57, 8.6, 31.55], [3.53, 7.08, 44.46], [2.93, 4.89, 43.91], [1.04, 6.15, 43.89], [0.6, 8.35, 43.27], [5.21, 6.16, 43.11], [2.77, 7.1, 42.36], [4.74, 8.44, 42.61], [2.02, 4.8, 41.86], [0.47, 7.02, 41.5], [6.09, 4.87, 40.91], [4.25, 6.2, 40.93], [3.7, 8.37, 40.27], [2.07, 6.14, 40.02], [5.93, 7.09, 39.39], [1.53, 8.42, 39.41], [5.18, 4.8, 38.84], [3.67, 7.02, 38.45], [2.94, 4.87, 37.89], [1.06, 6.19, 37.87], [0.53, 8.4, 37.22], [5.24, 6.14, 37.01], [2.76, 7.1, 36.35], [4.7, 8.44, 36.32], [2.02, 4.78, 35.8], [0.52, 7.02, 35.45], [6.11, 4.85, 34.93], [4.17, 6.19, 34.79], [3.68, 8.37, 34.15], [2.0, 6.12, 33.97], [5.93, 7.04, 33.46], [1.58, 8.32, 33.21], [5.11, 4.88, 32.92], [3.65, 11.54, 44.46], [3.05, 9.34, 43.91], [1.16, 10.61, 43.89], [0.72, 12.8, 43.27], [5.33, 10.62, 43.11], [2.89, 11.55, 42.36], [4.86, 12.89, 42.61], [2.14, 9.26, 41.86], [0.59, 11.48, 41.5], [6.21, 9.32, 40.91], [4.37, 10.65, 40.93], [3.82, 12.83, 40.27], [2.18, 10.59, 40.02], [6.05, 11.55, 39.39], [1.65, 12.88, 39.41], [5.3, 9.25, 38.84], [3.79, 11.48, 38.45], [3.06, 9.32, 37.89], [1.18, 10.65, 37.86], [0.65, 12.83, 37.23], [5.36, 10.58, 36.97], [2.9, 11.55, 36.36], [4.81, 12.87, 36.34], [2.16, 9.26, 35.79], [0.59, 11.47, 35.38], [6.21, 9.33, 34.77], [4.33, 10.66, 34.65], [3.85, 12.83, 34.17], [2.12, 10.55, 34.02], [6.13, 11.59, 33.21], [1.74, 12.79, 33.43], [5.24, 9.01, 32.74], [3.41, 2.63, 44.46], [2.81, 0.43, 43.91], [0.93, 1.7, 43.89], [0.48, 3.89, 43.27], [5.09, 1.71, 43.11], [2.65, 2.64, 42.36], [4.62, 3.98, 42.61], [1.9, 0.35, 41.86], [0.35, 2.57, 41.5], [5.98, 0.41, 40.91], [4.13, 1.74, 40.93], [3.58, 3.92, 40.27], [1.95, 1.68, 40.02], [5.82, 2.64, 39.39], [1.41, 3.97, 39.41], [5.06, 0.34, 38.84], [3.55, 2.57, 38.45], [2.83, 0.41, 37.9], [0.94, 1.73, 37.86], [0.4, 3.91, 37.24], [5.11, 1.67, 36.98], [2.64, 2.62, 36.38], [4.56, 3.95, 36.38], [1.93, 0.35, 35.8], [0.35, 2.55, 35.38], [5.99, 0.38, 34.87], [4.09, 1.77, 34.69], [3.57, 3.94, 34.26], [1.9, 1.66, 34.01], [5.79, 2.65, 33.26], [1.45, 3.93, 33.4], [5.05, 0.36, 32.83]], "largest_force_eV_per_A": 0.068}, "notes_on_the_results": {"warnings": ["The slab of CuNbO₃ carries a field, by which its levels are put 0.17 eV higher at the interface than in its middle. The values are less sure for that.", "Alone, the slab of CuNbO₃ has states deep in its gap, as a face that isn't fully reconstructed does. Its bare levels, the dipole and the work may therefore be far from a real surface's, and so may the line-up where the crystals hardly bond.", "The joined cell has rearranged, moving an atom of Cu in CuNbO₃ by 2.5 Å, and another search could end elsewhere.", "The crystals have begun to react or mix, and the values include that. These atoms have lost at least half of their shortest bonds to their own crystal, and are bonded to the other: 2 Cu of CuNbO₃ (from O to Si) and 2 O of CuNbO₃ (from Cu to Si)."]}, "run_times": ["structure search with the learned potential PET-MAD and D3 (256 atoms): 676 s on 16 vCPUs (Intel Xeon).", "r²SCAN+rVV10 potentials and edges of a bulk crystal in our DFT code (20 atoms): 20 s on 16 vCPUs (Intel Xeon).", "HSE06 band edges of a bulk crystal in our DFT code (20 atoms): 8 s on 60 vCPUs (AMD EPYC).", "r²SCAN+rVV10 relaxation of a slab in our DFT code, 5 runs (96 to 256 atoms): 374 to 3,712 s each on 16 vCPUs (Intel Xeon).", "r²SCAN+rVV10 single point of a slab in our DFT code, 4 runs (160 to 256 atoms): 321 to 1,234 s each on 60 vCPUs (AMD EPYC, Intel Xeon).", "r²SCAN+rVV10 single point of a slab in our DFT code (96 atoms): 519 s on 16 vCPUs (Intel Xeon)."]}